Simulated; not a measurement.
{"formula": "BaPm2PdO5", "space_group": "P4/mbm", "property": "effective masses", "method": {"name": "r²SCAN without spin–orbit coupling or phonons, as the bare bands' conductivity masses, averaged over each edge's carriers at 300 K", "program": "Our DFT code and BoltzTraP2 26.3.1"}, "notes": ["A carrier's mass is the harmonic mean over directions.", "The distance to the next band is the least at one k-point, among the states within 0.1 eV of the edge.", "Real 4f levels, which are left out, can lie within the gap, and then take the place of a band edge.", "Coordinates of k are in the reciprocal axes of the conventional cell.", "The remaining notes are on the crystal's structure and ground state.", "Pm is calculated as trivalent, with its 4f electrons held in the core, so their moment and levels are left out. Its PAW file is pslibrary's, regenerated with an added f projector that was set by agreement with VASP.", "The gap in r²SCAN is usually too narrow, but the 4f levels that are left out, above all Pr's and Tb's, can really lie inside a wide gap, and make the real one narrower still."], "caution": "Some of these results are doubtful; see the notes after them.", "structure": {"cell": {"a": 6.711, "c": 5.906}, "sites": [["Ba", "2a", 0, 0, 0], ["Pm", "4h", 0.1726, 0.6726, 0.5], ["Pd", "2d", 0, 0.5, 0], ["O", "2b", 0, 0, 0.5], ["O", "8k", 0.3593, 0.8593, 0.2518]], "relaxed_in": "r²SCAN", "starting_structure": "a guess, made by putting other elements into another crystal's structure, and relaxing or resizing it with learned potentials"}, "values": {"electron_mass_mₑ": 3.4, "electron_masses_by_direction_mₑ": {"in the ab plane": 3.6, "along c": 3.0}, "electron_density_of_states_mass_mₑ": 8.9, "effective_density_of_conduction_states_at_300_K_per_cm3": 6.7e+20, "conduction_bottom_at": "near k = (0.28, 0.26, 0.5)", "distance_to_the_next_conduction_band_eV": 0.0, "hole_mass_mₑ": 3.8, "hole_masses_by_direction_mₑ": {"in the ab plane": 4.3, "along c": 3.1}, "hole_density_of_states_mass_mₑ": 9.4, "effective_density_of_valence_states_at_300_K_per_cm3": 7.2e+20, "valence_top_at": "Z", "distance_to_the_next_valence_band_eV": 0.0}, "ground_state": {"method": "r²SCAN", "program": "our DFT code", "energy_above_hull_meV_per_atom": 0, "magnetic_order_without_4f_moments": "none"}, "notes_on_the_results": {"notes": ["Two bands meet at the valence top, to within 5 meV."], "on_the_method": {"known_error": "We have no test on bands as narrow as its electrons' and holes', whose masses depend strongly on the functional, and whose real carriers often hop as small polarons."}}, "run_times": {"this_property": ["Our DFT code, r²SCAN single point with band energies, 3 runs (18 atoms, 36 k-points): from 18 s (bands at 2 k-points) to 28 s (bands at 30 k-points) on 4 vCPUs (Intel Xeon), summing to 71 s.", "Our DFT code, r²SCAN single point with band energies, 4 runs (18 atoms, 36 k-points): from 16 s (bands at 166 k-points) to 55 s (bands at 320 k-points) on 16 vCPUs (Intel Xeon), summing to 1.9 min.", "BoltzTraP2, band interpolation and Boltzmann transport (18 atoms, 8 bands, 444 irreducible k-points): 9 s on 4 vCPUs (AMD EPYC).", "Together these used 35 vCPU-minutes."]}}